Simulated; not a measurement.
{"series": "Core-level shifts of the host's atoms around an interstitial guest in wurtzite ZnO", "what_changes": "the guest and the charge, and with them at times the shape or the kind of site", "about": "These values are gathered from the members' own records, and the series may have further members that aren't given here. A pair of members is compared in the methods that have both. The methods disagree on it if two put it in opposite orders, each by more than any stated margin, and it's otherwise too close to tell if one is within that margin. Signs are counted likewise. A percentage is null where the mean size is within the margin. Agreement between methods doesn't show that they're right.", "quantities": [{"quantity": "the O 1s shift of any O that is bonded to H, or else of the defect's own O, or else of the one whose bonds it changes most, or if our count of bonds finds none, of the one within 5.5 Å that has the largest initial-state shift, against its own site in the perfect crystal (or, if it's on none, the mean of the sites), in eV", "methods_and_checks": ["Each is a ΔSCF shift in VASP, with a whole core hole, on r²SCAN's structure in a cell of 140 sites, and is positive for a higher binding energy. A small v is a vacancy. This method missed its lab check: r²SCAN's shifts of hosts' atoms were a mean 56% off those measured for the same bonds at surfaces, at interfaces and in films, mostly too large at charged defects and too small at neutral ones, and its shifts of guests were 89% off. That of Si–H in silicon had the wrong sign, and no metal's line was checked."], "members": [{"member": "H_i(+1)", "note": "The O is on or near a site of its own, 1.0 Å from the nearest part of the defect, and has 1 H at 0.97 Å and 3 Zn at 2.05 Å.", "r²SCAN": 2.38, "HSE06": 2.5, "PBEsol": 2.13}, {"member": "Li_i(+1)", "note": "The O is on or near a site of its own, 1.9 Å from the nearest part of the defect, and has 1 Li at 1.92 Å and 4 Zn at 2.01 to 2.05 Å.", "r²SCAN": 0.58, "HSE06": 0.62, "PBEsol": 0.54}], "agreement": {"margin": 0.1, "all methods": {"on_each_member's_sign": {"agree": 2, "disagree": 0}, "on_each_pair's_order": {"agree": 1, "disagree": 0}}, "HSE06 against r²SCAN": {"on_each_member's_sign": {"agree": 2, "disagree": 0}, "on_each_pair's_order": {"agree": 1, "disagree": 0}, "mean_difference": 0.08, "mean_absolute_difference_as_percent_of_the_mean_size": 5.4, "mean_absolute_difference_in_changes_between_members_as_percent_of_their_mean_size": 4.4}, "PBEsol against r²SCAN": {"on_each_member's_sign": {"agree": 2, "disagree": 0}, "on_each_pair's_order": {"agree": 1, "disagree": 0}, "mean_difference": -0.145, "mean_absolute_difference_as_percent_of_the_mean_size": 9.8, "mean_absolute_difference_in_changes_between_members_as_percent_of_their_mean_size": 11.7}}}, {"quantity": "the Zn 2p shift of the defect's own Zn, or else of the one whose bonds it changes most, or if our count of bonds finds none, of the one within 5.5 Å that has the largest initial-state shift, against its own site in the perfect crystal (or, if it's on none, the mean of the sites), in eV", "methods_and_checks": ["Each is a ΔSCF shift in VASP, with a whole core hole, on r²SCAN's structure in a cell of 140 sites, and is positive for a higher binding energy. A small v is a vacancy. This method missed its lab check: r²SCAN's shifts of hosts' atoms were a mean 56% off those measured for the same bonds at surfaces, at interfaces and in films, mostly too large at charged defects and too small at neutral ones, and its shifts of guests were 89% off. That of Si–H in silicon had the wrong sign, and no metal's line was checked."], "members": [{"member": "H_i(+1)", "note": "The Zn is on or near a site of its own, 2.1 Å from the nearest part of the defect, and has 4 O at 1.91 to 2.26 Å and 3 Zn at 2.74 Å.", "r²SCAN": 1.1, "HSE06": 1.13, "PBEsol": 1.05}, {"member": "Li_i(+1)", "note": "The Zn is on or near a site of its own, 2.4 Å from the nearest part of the defect, and has 4 O at 1.90 to 2.05 Å and 1 Li at 2.40 Å.", "r²SCAN": 0.73, "HSE06": 0.74, "PBEsol": 0.69}, {"member": "N_i(+3)", "note": "The Zn is on or near a site of its own, 2.6 Å from the nearest part of the defect, and has 4 O at 1.84 to 2.16 Å and 1 Zn at 2.75 Å. In the search for starts, the same atoms had a lower state as another defect, so this one is metastable.", "r²SCAN": 2.37, "HSE06": 2.51, "PBEsol": 2.2}], "agreement": {"margin": 0.1, "all methods": {"on_each_member's_sign": {"agree": 3, "disagree": 0}, "on_each_pair's_order": {"agree": 3, "disagree": 0}}, "HSE06 against r²SCAN": {"on_each_member's_sign": {"agree": 3, "disagree": 0}, "on_each_pair's_order": {"agree": 3, "disagree": 0}, "mean_difference": 0.06, "mean_absolute_difference_as_percent_of_the_mean_size": 4.3, "mean_absolute_difference_in_changes_between_members_as_percent_of_their_mean_size": 7.9}, "PBEsol against r²SCAN": {"on_each_member's_sign": {"agree": 3, "disagree": 0}, "on_each_pair's_order": {"agree": 3, "disagree": 0}, "mean_difference": -0.0867, "mean_absolute_difference_as_percent_of_the_mean_size": 6.2, "mean_absolute_difference_in_changes_between_members_as_percent_of_their_mean_size": 7.9}}}]}